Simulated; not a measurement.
{"property": "local vibrational modes of a defect", "host": "monoclinic ZrO₂", "formula": "ZrO2", "defect": "N on a site of O paired with N on a site of O", "symbol": "N_O–N_O", "charge": "+4", "space_group_of_the_host": "P2_1/c", "series": ["Local modes of N on a site of O paired with another defect, in monoclinic ZrO₂", "Local modes of N_O–N_O in monoclinic ZrO₂, by charge", "Local modes of N_O–N_O(+4) across hosts"], "method": "Every value is calculated by DFT, and not measured, in the plane-wave PAW program VASP 6.6.1, and is in the meta-GGA r²SCAN unless it's under another method's name. The cell has 72 sites, on the lattice of r²SCAN in our DFT code, with one mean-value k-point, a cutoff of 500 eV and the PAW files N_GW_new, O_GW_new and Zr_sv_GW. Its charge has a uniform background, and its forces no correction for that. Each run began with a rough one in PBEsol, from neutral atoms, whose mismatch in charge can set off a BRMIX warning there. The form and spin that it starts from were the lowest at this charge in HSE06, in a search of many sites, shapes and spins in our DFT code, on an earlier build, in which this charge is stable for some Fermi levels. That leaves out states whose carrier spreads into the host's bands. Such a search misses a lower form in about 4% of cases. r²SCAN relaxed that start, and moved each light atom (N#2 and N#1) by ±0.02 Å along three axes. The other force constants began as the perfect supercell's in r²SCAN, with guessed springs for new bonds. Those that a local mode needs were then calculated, by further moves along it, until at least 95% of it lay along calculated moves. That analysis is by our own code. To compare methods, the screened hybrid HSE06 and the GGAs PBEsol and RPBE were each set to relax the defect in that cell, and to move it there along the highest of those modes, up to three (only the highest of a degenerate set), allowing for a small change in their shape. All keep that one lattice. Each method's own would change its values. There is no dispersion term, spin–orbit coupling, temperature or zero-point expansion of the lattice.", "lab_check": "For modes of heavier atoms, r²SCAN passed a check against 45 measured lines in semiconductors, with none in an oxide. It found no mode for one. Its harmonic values of the rest were 2.0% off on average and 9% at worst, and its changes between defects in one host were 8% off, with the right sign in 269 of the 270 that were over 3%. HSE06 was about 2% off, and PBEsol and RPBE 3 to 4% too low. Over both H and heavier atoms, 45 isotope shifts were 4.6% off. Most of the measured lines were read in abstracts, reviews and tables, and no mode in a gap of the host's bands was among them.", "known_error": "In 95 defects in oxides, nitrides and other crystals with wide gaps, a cell of about twice this size changed local modes by 0.5% on average and 2.6% at most, but for one that relaxed otherwise. A 2×2×2 k-mesh changed those of about 120 defects by 0.2% on average and 3% at most. Harder PAW files at 950 eV changed 115 defects' modes by 0.5% on average and 7% at most. Moving every atom changed three defects' by at most 0.2%. A mode near a band's edge can count as local in one cell and not in another, and one can be missed if it's weakly localised, above all in a gap, or if it lies mostly on a displaced neighbour. Under 1,000 cm⁻¹ HSE06's values, which come from its forces, are now and then rough. ", "definitions": "A local mode here lies outside the perfect crystal's phonon bands (over 1% above their top, or in a gap and 2.5% clear of them), and has at least 30% of its kinetic energy on the light atoms and their neighbours. The defect's other atoms may have modes of their own, which are given apart, and only where they were calculated and lie over 2% above the bands. The point group is that of the atoms within about 3 Å of the defect, to 0.05 Å. Modes that it makes degenerate are given as one, at their mean, since the cell's shape and its k-points can split them, and can lower the point group too. Wavenumbers are harmonic unless they're called anharmonic, and are for each element's commonest isotope. Whether a mode shows in infrared absorption or Raman scattering isn't calculated. A light atom's force constants and own wavenumbers are with every other atom held, along its three principal axes, and aren't lines of a spectrum. Its quartiles are those of the wavenumbers among which its kinetic energy along that axis is shared once all atoms move. Inside the host's bands these are rough, since they rest mostly on the perfect crystal's force constants, and are no sharp lines. A small v is a vacancy.", "notes": ["In its shape's description a list of an atom's neighbours stops at twelve, so more can lie within its range of lengths."], "structure_in_r²SCAN": {"shape": "One N lies between the sites, with 1 N at 1.11 Å, 7 O at 2.44 to 3.04 Å and 4 Zr at 2.57 to 2.98 Å. One N lies between the sites, with 1 N at 1.11 Å, 8 O at 2.39 to 3.00 Å and 3 Zr at 2.49 to 2.98 Å. A 3-fold site of O is empty, 1.18 Å from the N and 2.19 Å from the N. A 3-fold site of O is empty, 1.96 Å from the N and 1.01 Å from the N. The two empty sites are 2.85 Å apart. Those two atoms are 1.11 Å apart.", "point_group": "C1", "atoms_Å": {"N#1": "0.000 0.000 0.000", "N#2": "-0.035 1.084 -0.254", "Zr#3": "2.291 0.585 -1.001", "Zr#4": "-1.219 3.308 -0.295", "Zr#5": "-1.313 -2.174 -0.467", "Zr#6": "-1.594 0.953 2.283"}, "largest_force_left_eV/Å": 0.007}, "electrons_in_r²SCAN": {"net_spin_μB": 0, "least_gap_within_one_spin_at_the_k_point_eV": 2.06, "energies_of_other_net_spins_above_it_unrelaxed_eV": {"2 μB": 2.56}}, "top_of_the_host's_phonon_bands_in_r²SCAN": "806 cm⁻¹, from the force constants of a perfect cell of 144 sites. Those lack the long-range field of the longest longitudinal optical waves, which may lie higher, or in a gap. Without that field a gap among the optical bands can also close, and a mode in it then isn't listed.", "local_modes": [{"r²SCAN_wavenumber_cm⁻¹": 2264, "degeneracy": 1, "lies": "181% above the host's phonon bands", "motion": "It mainly stretches N#2–N#1.", "shares_of_its_kinetic_energy": {"N#1": 0.5, "N#2": 0.5}, "moves_for_a_longest_of_1": {"N#1": "0.03 -0.97 0.22", "N#2": "-0.04 0.97 -0.23"}, "changes_of_bonds_with_those_moves": {"N#1–N#2": 1.99, "N#2–Zr#3": 0.17, "N#2–Zr#4": -0.88, "N#1–Zr#3": 0.28, "N#1–Zr#5": -0.76, "N#1–Zr#6": 0.16}, "isotopes_in_r²SCAN": [{"change": "¹⁵N in place of ¹⁴N at N#2 and N#1", "wavenumber_cm⁻¹": 2188, "shift_cm⁻¹": -76.5}], "by_method_cm⁻¹": {"r²SCAN": 2264, "HSE06": 2409, "PBEsol": 2173, "RPBE": 2171}, "methods'_range_as_%_of_their_mean": 10.5}], "light_atoms_in_r²SCAN": [{"atom": "N#2", "neighbours_Å": {"N#1": 1.114, "Zr#3": 2.493, "Zr#4": 2.52}, "principal_axes": [{"axis": "0.04 -0.97 0.23", "force_constant_eV/Å²": 132.4, "own_wavenumber_cm⁻¹": 1604, "quartiles_cm⁻¹": [200, 430, 2260]}, {"axis": "-0.37 0.20 0.91", "force_constant_eV/Å²": 7.11, "own_wavenumber_cm⁻¹": 372, "quartiles_cm⁻¹": [300, 380, 410]}, {"axis": "0.93 0.12 0.35", "force_constant_eV/Å²": 4.89, "own_wavenumber_cm⁻¹": 308, "quartiles_cm⁻¹": [290, 310, 320]}]}, {"atom": "N#1", "neighbours_Å": {"N#2": 1.114, "Zr#3": 2.567, "Zr#5": 2.582, "Zr#6": 2.943}, "principal_axes": [{"axis": "0.03 -0.97 0.22", "force_constant_eV/Å²": 134.0, "own_wavenumber_cm⁻¹": 1613, "quartiles_cm⁻¹": [200, 2260, 2260]}, {"axis": "0.76 -0.12 -0.64", "force_constant_eV/Å²": 6.19, "own_wavenumber_cm⁻¹": 347, "quartiles_cm⁻¹": [330, 360, 380]}, {"axis": "0.65 0.19 0.74", "force_constant_eV/Å²": 3.23, "own_wavenumber_cm⁻¹": 250, "quartiles_cm⁻¹": [180, 220, 290]}]}], "bonds_by_method_Å": {"N#1–N#2": {"r²SCAN": 1.114, "HSE06": 1.103, "PBEsol": 1.127, "RPBE": 1.127}}, "host_crystal": {"primitive_cell_Å": ["5.1534 0.0000 -0.0098", "0.0000 5.2249 0.0000", "-0.8617 0.0000 5.2606"], "supercell_matrices": {"72 sites": [[-1, 1, 1], [-1, -1, 1], [1, 0, 2]]}}, "run_times": ["r²SCAN relaxation, force constants and local modes, in VASP, in the small cell (72 atoms): 3,129 s on 16 vCPUs (AMD EPYC).", "HSE06 relaxation and displacements, in VASP, in the small cell (72 atoms): 3,156 s on 32 vCPUs (AMD EPYC).", "PBEsol relaxation and displacements, in VASP, in the small cell (72 atoms): 595 s on 16 vCPUs (AMD EPYC).", "RPBE relaxation and displacements, in VASP, in the small cell (72 atoms): 631 s on 16 vCPUs (AMD EPYC).", "r²SCAN single point at another spin, in VASP, in the small cell (72 atoms): 201 s on 16 vCPUs (AMD EPYC)."]}